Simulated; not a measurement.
{"formula": "K6AtCl5", "space_group": "C2/m", "property": "Bader charges", "method": {"name": "r²SCAN+rVV10, with Bader's analysis of the density", "program": "our DFT code", "known_error": "In our tests on over 100 crystals, our DFT code's and VASP's mean charges of an element differed by 0.01 e in the median, and by about 0.3 e at most, in perchlorates, where our DFT code's match a calculation with all the electrons."}, "notes": ["A Bader charge is not an oxidation state: in a salt it's usually smaller, and in an alloy it also counts how the atoms share the space.", "Our own script averages the atoms' charges, and gives any maximum of the density on a bond between two like atoms of a non-metal or metalloid to those atoms.", "The values leave out spin–orbit coupling.", "The remaining notes are on the crystal's structure and ground state.", "Nearly all the compounds of At from which the hull is built are copies of like elements' compounds, so a missing competing phase is likelier than usual.", "Spin–orbit coupling, left out unless a result names it, is strong in At. In our r²SCAN tests it raised four astatides' formation energies by 0.2 eV per At atom, lowered KAtF₄'s by as much, and narrowed the astatides' gaps by up to 0.9 eV.", "The gap in r²SCAN+rVV10 is typically 20 to 30% too narrow, by our tests.", "With spin–orbit coupling a gap in r²SCAN+rVV10 is usually too narrow, so it needn't be nearer the real one than the gap without."], "structure": {"cell": {"a": 7.865, "b": 13.596, "c": 7.845, "beta": 109.67}, "sites": [["K", "4i", 0.2683, 0, 0.7374], ["K", "8j", 0.2336, 0.321, 0.74], ["At", "2a", 0, 0, 0], ["Cl", "2d", 0, 0.5, 0.5], ["Cl", "4g", 0, 0.333, 0], ["Cl", "4h", 0, 0.1613, 0.5]], "relaxed_in": "r²SCAN+rVV10", "starting_structure": "a guess, made by putting other elements into another crystal's structure, with its cell estimated from like compounds, by learned potentials and a fit to DFT's volumes"}, "values": {"mean_charges_e": {"K": 0.84, "At": -0.76, "Cl": -0.86}, "mean_basin_volumes_Å3": {"K": 21.9, "At": 60.2, "Cl": 40.5}}, "ground_state": {"method": "r²SCAN+rVV10", "program": "our DFT code", "energy_above_hull_meV_per_atom": 26, "magnetic_order": "none"}, "run_times": {"this_property": ["Our DFT code, r²SCAN+rVV10 single point with Bader charges (12 atoms, 96 k-points): 15 s on 16 vCPUs (Intel Xeon)."]}}